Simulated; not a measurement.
{"series": "Thermal ALD from [RhCl(PF3)2]2 and NH3", "what_changes": "the film or its face", "about": "These values are gathered from the members' own records, and the series may have further members that aren't given here. A pair of members is compared in the methods that have both. The methods disagree on it if two put it in opposite orders, each by more than any stated margin, and it's otherwise too close to tell if one is within that margin. Signs are counted likewise. A percentage is null where the mean size is within the margin. Agreement between methods doesn't show that they're right.", "quantities": [{"quantity": "the lowest temperature at which the film grows, limited or not, in K", "methods_and_checks": ["Our own mean-field simulations of thermal ALD on one face of the film, every 25 °C from 50 to 650 °C, with rate constants from plane-wave DFT: rev-vdW-DF2's structures and vibrations, and each functional's single points. Doses are 10 Pa of the precursor for 2 s and 100 Pa of each co-reactant for 10 s. optB88-vdW is close kin to rev-vdW-DF2, and RPBE has no dispersion, which can give a molecule a false barrier to landing. The model has only the film's own surface and buries free carbon only where a quantity says so, so it can miss the decomposition that ends a real window. It assumes that by-products never return, so that an uphill cycle can run, that a dose of Si or B limits itself, and that just one layer of a compound film can react in a cycle, and mixes freely. It also assumes that H and a co-reactant's own species don't crowd the precursor's, though in DFT's layers they do. Many windows rest on that, so a note gives rev-vdW-DF2's value with shared crowding where it differs. Each cycle has its own list of steps, whose choice can change a carbon-bearing precursor's growth hundreds of times, and decide whether there is any. A full layer can jam, since a step's products need their whole size in it, which can give a false lack of growth. Growth can be very sensitive to those sizes: making one residue 7% smaller cut one cycle's a hundredfold, and giving fragments that differ only in H their own sizes, in place of one, moved some onsets by over 200 K, in several functionals alike. Growth counts as the film's where it's near its composition, the precursor doesn't go on depositing with its residues, and no one foreign solid stays favoured, with over one atom a nm² of its foreign elements on the face, through all the doses (in unlimited growth, the precursor's) of the last cycle, or of most of the last ones where they swing. One usually is after some dose, so a real film may be impure. Growth doesn't count as self-limited where a longer dose of the precursor, or of a co-reactant with Al or Zn, was found to raise the deposit steeply, to several layers. All four functionals put every checked deposition from a halide, a carbonyl or RuO4 too far uphill, by about half of its enthalpy's mean size, so a lack of growth, or etching, may be false even where they agree. This model missed our pass mark against published processes (70% of each outcome right, and temperatures within 50 K, better than guessing their median and 75% in order). So did an earlier version, whose cases guided its changes. It ran at its own doses, on flat faces, and is fitted to no case, but wasn't built blind to any. Growth counted, self-limited or not, at any temperature that the paper tried, unless one foreign solid stayed favoured. The figures are rev-vdW-DF2's. Its new cases are too few for a pass. Of 6 processes that grew the metal, it grew it in 3, but all of those are just old cases with one more dose. In 6 that grew an oxide or a nitride, it grew no metal, but nothing else either. For 7 precursors, its temperatures of decomposition were a mean 219 K from the published ones (42% of the absolute temperature; +162 K with its sign), or 120 K (23%; +40 K) if their carbon can become graphite, against 85 K for guessing their median. Many of the published ones are only upper bounds, and one is disputed. On the old cases, which are no test of the changes, it grew the metal in 19 of the 24 that did (RPBE in 4, and rev-vdW-DF2 in 2 if every adsorbate crowds every other), and wrongly in 3 of the 11 that didn't. It was off by 78 K (16%; +58 K) in 18 lowest reported temperatures of growth, against 47 K for guessing, and by 267 K (50%; +255 K) in 8 of decomposition, or 126 K (24%; +37 K) with graphite, against 86 K. Temperatures outside 50 to 650 °C count as those ends, and without graphite 9 of the 15 precursors didn't decompose below 650 °C. Most of the processes that grew the metal burn the ligands of Ru, Rh or Ir, and none confirms the model's growth from a chloride, or of a silicide or an aluminide. The model also missed our pass mark on published processes for Co, Cu, Ni, Pt, W and four nitrides, with no silicide or aluminide among them. They were listed beforehand, but the model was then changed after runs on closely related cycles, and a few weren't calculated. In rev-vdW-DF2 it grew the metal in 13 of 15 that did (7 if every adsorbate crowds every other, and 4 in RPBE), though two of those were only a Cu precursor's own decomposition. The count stayed at 13 until more of nitrogen's steps were added, which made it 14, but that came after these results had been seen, so the gain is no test. It grew the metal in just 2 of 12 more that had been set aside as poorer tests. It grew a conducting nitride in 2 of 10 that did, and only from 450 °C. Of 28 that gave an oxide, another nitride or nothing, it wrongly grew the conductor in 11 (4 with that crowding), and nothing in 14. With O₂ or O₃ as the only co-reactant, all 12 processes of Co, Cu, Ni and W really gave oxides, but it gave the metal in 7. It was off by a mean 122 K (23% of the absolute temperature; +89 K with its sign) in 11 lowest reported temperatures of growth, most of all on the nitrides, against 79 K for guessing their median. In 11 temperatures of decomposition, many only bounds and none on Cu or Ni, it was off by 264 K (51%; +264 K), or 135 K (26%; +84 K) with graphite, against 66 K. Those figures count as 650 °C the 2 that didn't grow below that, and the 7 that didn't decompose (1 with graphite)."], "members": [{"member": "Rh(100)", "note": "With shared crowding, 623 K. Its outcome depends on steps whose tops weren't found. Near or below the simulated amounts of N*, DFT's layers rebuild the face or react, so their saturation is unsure, and a real face may go on reacting.", "rev-vdW-DF2": 473.0, "r²SCAN+rVV10": 448.0, "optB88-vdW": 498.0, "RPBE": 523.0}, {"member": "Rh(111)", "note": "With shared crowding, 623 K. Its outcome depends on steps whose tops weren't found. RhCl3 (which is assumed to be as volatile as RhI3) leaves as fast as its vapour pressure in the model allows at 550 to 625 °C in r²SCAN+rVV10; 525 °C in optB88-vdW. That rate is an upper bound, and the pressure can be several powers of ten off, so any etching, onset or end of growth there is unsure.", "rev-vdW-DF2": 548.0, "r²SCAN+rVV10": 573.0, "optB88-vdW": 548.0, "RPBE": 548.0}, {"member": "Rh(211)", "note": "Perhaps lower in rev-vdW-DF2, r²SCAN+rVV10 and optB88-vdW. With shared crowding, 573 K. In the model all sites are alike, and each fragment and top has the best place that was found, so on this face every site can act as the step's edge, and the terraces have no paths of their own. RhCl3 (which is assumed to be as volatile as RhI3) leaves as fast as its vapour pressure in the model allows at 550 to 625 °C in r²SCAN+rVV10; 525 to 550 °C in optB88-vdW. That rate is an upper bound, and the pressure can be several powers of ten off, so any etching, onset or end of growth there is unsure.", "rev-vdW-DF2": 323.0, "r²SCAN+rVV10": 323.0, "optB88-vdW": 323.0, "RPBE": 423.0}], "agreement": {"margin": 25.0, "all methods but RPBE": {"on_each_member's_sign": {"agree": 3, "disagree": 0}, "on_each_pair's_order": {"agree": 3, "disagree": 0}}, "all methods": {"on_each_member's_sign": {"agree": 3, "disagree": 0}, "on_each_pair's_order": {"agree": 2, "disagree": 0, "too_close_to_tell": 1}}, "r²SCAN+rVV10 against rev-vdW-DF2": {"on_each_member's_sign": {"agree": 3, "disagree": 0}, "on_each_pair's_order": {"agree": 3, "disagree": 0}, "mean_difference": 0.0, "mean_absolute_difference_as_percent_of_the_mean_size": 3.7, "mean_absolute_difference_in_changes_between_members_as_percent_of_their_mean_size": 22.2}, "optB88-vdW against rev-vdW-DF2": {"on_each_member's_sign": {"agree": 3, "disagree": 0}, "on_each_pair's_order": {"agree": 3, "disagree": 0}, "mean_difference": 8.33, "mean_absolute_difference_as_percent_of_the_mean_size": 1.9, "mean_absolute_difference_in_changes_between_members_as_percent_of_their_mean_size": 11.1}, "RPBE against rev-vdW-DF2": {"on_each_member's_sign": {"agree": 3, "disagree": 0}, "on_each_pair's_order": {"agree": 2, "disagree": 0, "too_close_to_tell": 1}, "mean_difference": 50.0, "mean_absolute_difference_as_percent_of_the_mean_size": 11.2, "mean_absolute_difference_in_changes_between_members_as_percent_of_their_mean_size": 44.4}}}, {"quantity": "the lowest temperature at which the precursor by itself goes on depositing its metal, or a carbide, nitride, oxide or phosphide of it, in K", "methods_and_checks": ["Our own mean-field simulations of thermal ALD on one face of the film, every 25 °C from 50 to 650 °C, with rate constants from plane-wave DFT: rev-vdW-DF2's structures and vibrations, and each functional's single points. Doses are 10 Pa of the precursor for 2 s and 100 Pa of each co-reactant for 10 s. optB88-vdW is close kin to rev-vdW-DF2, and RPBE has no dispersion, which can give a molecule a false barrier to landing. The model has only the film's own surface and buries free carbon only where a quantity says so, so it can miss the decomposition that ends a real window. It assumes that by-products never return, so that an uphill cycle can run, that a dose of Si or B limits itself, and that just one layer of a compound film can react in a cycle, and mixes freely. It also assumes that H and a co-reactant's own species don't crowd the precursor's, though in DFT's layers they do. Many windows rest on that, so a note gives rev-vdW-DF2's value with shared crowding where it differs. Each cycle has its own list of steps, whose choice can change a carbon-bearing precursor's growth hundreds of times, and decide whether there is any. A full layer can jam, since a step's products need their whole size in it, which can give a false lack of growth. Growth can be very sensitive to those sizes: making one residue 7% smaller cut one cycle's a hundredfold, and giving fragments that differ only in H their own sizes, in place of one, moved some onsets by over 200 K, in several functionals alike. Growth counts as the film's where it's near its composition, the precursor doesn't go on depositing with its residues, and no one foreign solid stays favoured, with over one atom a nm² of its foreign elements on the face, through all the doses (in unlimited growth, the precursor's) of the last cycle, or of most of the last ones where they swing. One usually is after some dose, so a real film may be impure. Growth doesn't count as self-limited where a longer dose of the precursor, or of a co-reactant with Al or Zn, was found to raise the deposit steeply, to several layers. All four functionals put every checked deposition from a halide, a carbonyl or RuO4 too far uphill, by about half of its enthalpy's mean size, so a lack of growth, or etching, may be false even where they agree. This model missed our pass mark against published processes (70% of each outcome right, and temperatures within 50 K, better than guessing their median and 75% in order). So did an earlier version, whose cases guided its changes. It ran at its own doses, on flat faces, and is fitted to no case, but wasn't built blind to any. Growth counted, self-limited or not, at any temperature that the paper tried, unless one foreign solid stayed favoured. The figures are rev-vdW-DF2's. Its new cases are too few for a pass. Of 6 processes that grew the metal, it grew it in 3, but all of those are just old cases with one more dose. In 6 that grew an oxide or a nitride, it grew no metal, but nothing else either. For 7 precursors, its temperatures of decomposition were a mean 219 K from the published ones (42% of the absolute temperature; +162 K with its sign), or 120 K (23%; +40 K) if their carbon can become graphite, against 85 K for guessing their median. Many of the published ones are only upper bounds, and one is disputed. On the old cases, which are no test of the changes, it grew the metal in 19 of the 24 that did (RPBE in 4, and rev-vdW-DF2 in 2 if every adsorbate crowds every other), and wrongly in 3 of the 11 that didn't. It was off by 78 K (16%; +58 K) in 18 lowest reported temperatures of growth, against 47 K for guessing, and by 267 K (50%; +255 K) in 8 of decomposition, or 126 K (24%; +37 K) with graphite, against 86 K. Temperatures outside 50 to 650 °C count as those ends, and without graphite 9 of the 15 precursors didn't decompose below 650 °C. Most of the processes that grew the metal burn the ligands of Ru, Rh or Ir, and none confirms the model's growth from a chloride, or of a silicide or an aluminide. The model also missed our pass mark on published processes for Co, Cu, Ni, Pt, W and four nitrides, with no silicide or aluminide among them. They were listed beforehand, but the model was then changed after runs on closely related cycles, and a few weren't calculated. In rev-vdW-DF2 it grew the metal in 13 of 15 that did (7 if every adsorbate crowds every other, and 4 in RPBE), though two of those were only a Cu precursor's own decomposition. The count stayed at 13 until more of nitrogen's steps were added, which made it 14, but that came after these results had been seen, so the gain is no test. It grew the metal in just 2 of 12 more that had been set aside as poorer tests. It grew a conducting nitride in 2 of 10 that did, and only from 450 °C. Of 28 that gave an oxide, another nitride or nothing, it wrongly grew the conductor in 11 (4 with that crowding), and nothing in 14. With O₂ or O₃ as the only co-reactant, all 12 processes of Co, Cu, Ni and W really gave oxides, but it gave the metal in 7. It was off by a mean 122 K (23% of the absolute temperature; +89 K with its sign) in 11 lowest reported temperatures of growth, most of all on the nitrides, against 79 K for guessing their median. In 11 temperatures of decomposition, many only bounds and none on Cu or Ni, it was off by 264 K (51%; +264 K), or 135 K (26%; +84 K) with graphite, against 66 K. Those figures count as 650 °C the 2 that didn't grow below that, and the 7 that didn't decompose (1 with graphite)."], "members": [{"member": "Rh(100)", "note": "Its outcome depends on steps whose tops weren't found.", "rev-vdW-DF2": 623.0, "r²SCAN+rVV10": 698.0, "optB88-vdW": 648.0, "RPBE": 598.0}, {"member": "Rh(111)", "note": "Its outcome depends on steps whose tops weren't found. RhCl3 (which is assumed to be as volatile as RhI3) leaves as fast as its vapour pressure in the model allows at 550 to 625 °C in r²SCAN+rVV10; 525 °C in optB88-vdW. That rate is an upper bound, and the pressure can be several powers of ten off, so any etching, onset or end of growth there is unsure.", "rev-vdW-DF2": 648.0, "r²SCAN+rVV10": 698.0, "optB88-vdW": 623.0, "RPBE": 548.0}, {"member": "Rh(211)", "note": "In the model all sites are alike, and each fragment and top has the best place that was found, so on this face every site can act as the step's edge, and the terraces have no paths of their own. RhCl3 (which is assumed to be as volatile as RhI3) leaves as fast as its vapour pressure in the model allows at 550 to 625 °C in r²SCAN+rVV10; 525 to 550 °C in optB88-vdW. That rate is an upper bound, and the pressure can be several powers of ten off, so any etching, onset or end of growth there is unsure.", "rev-vdW-DF2": 573.0, "r²SCAN+rVV10": 648.0, "optB88-vdW": 573.0, "RPBE": 523.0}], "agreement": {"margin": 25.0, "all methods but RPBE": {"on_each_member's_sign": {"agree": 3, "disagree": 0}, "on_each_pair's_order": {"agree": 2, "disagree": 0, "too_close_to_tell": 1}}, "all methods": {"on_each_member's_sign": {"agree": 3, "disagree": 0}, "on_each_pair's_order": {"agree": 1, "disagree": 0, "too_close_to_tell": 2}}, "r²SCAN+rVV10 against rev-vdW-DF2": {"on_each_member's_sign": {"agree": 3, "disagree": 0}, "on_each_pair's_order": {"agree": 2, "disagree": 0, "too_close_to_tell": 1}, "mean_difference": 66.7, "mean_absolute_difference_as_percent_of_the_mean_size": 10.8, "mean_absolute_difference_in_changes_between_members_as_percent_of_their_mean_size": 33.3}, "optB88-vdW against rev-vdW-DF2": {"on_each_member's_sign": {"agree": 3, "disagree": 0}, "on_each_pair's_order": {"agree": 2, "disagree": 0, "too_close_to_tell": 1}, "mean_difference": 0.0, "mean_absolute_difference_as_percent_of_the_mean_size": 2.7, "mean_absolute_difference_in_changes_between_members_as_percent_of_their_mean_size": 66.7}, "RPBE against rev-vdW-DF2": {"on_each_member's_sign": {"agree": 3, "disagree": 0}, "on_each_pair's_order": {"agree": 1, "disagree": 0, "too_close_to_tell": 2}, "mean_difference": -58.3, "mean_absolute_difference_as_percent_of_the_mean_size": 9.5, "mean_absolute_difference_in_changes_between_members_as_percent_of_their_mean_size": 100.0}}}, {"quantity": "the width of the film's window of self-limited growth up to 400 °C, in K (25 for each temperature in it)", "methods_and_checks": ["Our own mean-field simulations of thermal ALD on one face of the film, every 25 °C from 50 to 650 °C, with rate constants from plane-wave DFT: rev-vdW-DF2's structures and vibrations, and each functional's single points. Doses are 10 Pa of the precursor for 2 s and 100 Pa of each co-reactant for 10 s. optB88-vdW is close kin to rev-vdW-DF2, and RPBE has no dispersion, which can give a molecule a false barrier to landing. The model has only the film's own surface and buries free carbon only where a quantity says so, so it can miss the decomposition that ends a real window. It assumes that by-products never return, so that an uphill cycle can run, that a dose of Si or B limits itself, and that just one layer of a compound film can react in a cycle, and mixes freely. It also assumes that H and a co-reactant's own species don't crowd the precursor's, though in DFT's layers they do. Many windows rest on that, so a note gives rev-vdW-DF2's value with shared crowding where it differs. Each cycle has its own list of steps, whose choice can change a carbon-bearing precursor's growth hundreds of times, and decide whether there is any. A full layer can jam, since a step's products need their whole size in it, which can give a false lack of growth. Growth can be very sensitive to those sizes: making one residue 7% smaller cut one cycle's a hundredfold, and giving fragments that differ only in H their own sizes, in place of one, moved some onsets by over 200 K, in several functionals alike. Growth counts as the film's where it's near its composition, the precursor doesn't go on depositing with its residues, and no one foreign solid stays favoured, with over one atom a nm² of its foreign elements on the face, through all the doses (in unlimited growth, the precursor's) of the last cycle, or of most of the last ones where they swing. One usually is after some dose, so a real film may be impure. Growth doesn't count as self-limited where a longer dose of the precursor, or of a co-reactant with Al or Zn, was found to raise the deposit steeply, to several layers. All four functionals put every checked deposition from a halide, a carbonyl or RuO4 too far uphill, by about half of its enthalpy's mean size, so a lack of growth, or etching, may be false even where they agree. This model missed our pass mark against published processes (70% of each outcome right, and temperatures within 50 K, better than guessing their median and 75% in order). So did an earlier version, whose cases guided its changes. It ran at its own doses, on flat faces, and is fitted to no case, but wasn't built blind to any. Growth counted, self-limited or not, at any temperature that the paper tried, unless one foreign solid stayed favoured. The figures are rev-vdW-DF2's. Its new cases are too few for a pass. Of 6 processes that grew the metal, it grew it in 3, but all of those are just old cases with one more dose. In 6 that grew an oxide or a nitride, it grew no metal, but nothing else either. For 7 precursors, its temperatures of decomposition were a mean 219 K from the published ones (42% of the absolute temperature; +162 K with its sign), or 120 K (23%; +40 K) if their carbon can become graphite, against 85 K for guessing their median. Many of the published ones are only upper bounds, and one is disputed. On the old cases, which are no test of the changes, it grew the metal in 19 of the 24 that did (RPBE in 4, and rev-vdW-DF2 in 2 if every adsorbate crowds every other), and wrongly in 3 of the 11 that didn't. It was off by 78 K (16%; +58 K) in 18 lowest reported temperatures of growth, against 47 K for guessing, and by 267 K (50%; +255 K) in 8 of decomposition, or 126 K (24%; +37 K) with graphite, against 86 K. Temperatures outside 50 to 650 °C count as those ends, and without graphite 9 of the 15 precursors didn't decompose below 650 °C. Most of the processes that grew the metal burn the ligands of Ru, Rh or Ir, and none confirms the model's growth from a chloride, or of a silicide or an aluminide. The model also missed our pass mark on published processes for Co, Cu, Ni, Pt, W and four nitrides, with no silicide or aluminide among them. They were listed beforehand, but the model was then changed after runs on closely related cycles, and a few weren't calculated. In rev-vdW-DF2 it grew the metal in 13 of 15 that did (7 if every adsorbate crowds every other, and 4 in RPBE), though two of those were only a Cu precursor's own decomposition. The count stayed at 13 until more of nitrogen's steps were added, which made it 14, but that came after these results had been seen, so the gain is no test. It grew the metal in just 2 of 12 more that had been set aside as poorer tests. It grew a conducting nitride in 2 of 10 that did, and only from 450 °C. Of 28 that gave an oxide, another nitride or nothing, it wrongly grew the conductor in 11 (4 with that crowding), and nothing in 14. With O₂ or O₃ as the only co-reactant, all 12 processes of Co, Cu, Ni and W really gave oxides, but it gave the metal in 7. It was off by a mean 122 K (23% of the absolute temperature; +89 K with its sign) in 11 lowest reported temperatures of growth, most of all on the nitrides, against 79 K for guessing their median. In 11 temperatures of decomposition, many only bounds and none on Cu or Ni, it was off by 264 K (51%; +264 K), or 135 K (26%; +84 K) with graphite, against 66 K. Those figures count as 650 °C the 2 that didn't grow below that, and the 7 that didn't decompose (1 with graphite)."], "members": [{"member": "Rh(100)", "note": "With shared crowding, 0 K. Its outcome depends on steps whose tops weren't found. Near or below the simulated amounts of N*, DFT's layers rebuild the face or react, so their saturation is unsure, and a real face may go on reacting.", "rev-vdW-DF2": 150.0, "r²SCAN+rVV10": 250.0, "optB88-vdW": 150.0}, {"member": "Rh(111)", "note": "With shared crowding, 0 K. Its outcome depends on steps whose tops weren't found. RhCl3 (which is assumed to be as volatile as RhI3) leaves as fast as its vapour pressure in the model allows at 550 to 625 °C in r²SCAN+rVV10; 525 °C in optB88-vdW. That rate is an upper bound, and the pressure can be several powers of ten off, so any etching, onset or end of growth there is unsure.", "rev-vdW-DF2": 75.0, "r²SCAN+rVV10": 75.0, "RPBE": 0.0}, {"member": "Rh(211)", "note": "With shared crowding, 0 K. In the model all sites are alike, and each fragment and top has the best place that was found, so on this face every site can act as the step's edge, and the terraces have no paths of their own. RhCl3 (which is assumed to be as volatile as RhI3) leaves as fast as its vapour pressure in the model allows at 550 to 625 °C in r²SCAN+rVV10; 525 to 550 °C in optB88-vdW. That rate is an upper bound, and the pressure can be several powers of ten off, so any etching, onset or end of growth there is unsure.", "rev-vdW-DF2": 225.0, "r²SCAN+rVV10": 225.0, "optB88-vdW": 250.0}]}]}